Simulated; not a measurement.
{"series": "Ordered monolayers: R = 1H,1H,2H,2H-perfluorodecyl; bare Ti(0001); 2.25 molecules per nm²", "what_changes": "the head", "about": "These values are gathered from the members' own records, and the series may have further members that aren't given here. A pair of members is compared in the methods that have both. The methods disagree on it if two put it in opposite orders, each by more than any stated margin, and it's otherwise too close to tell if one is within that margin. Signs are counted likewise. A percentage is null where the mean size is within the margin. Agreement between methods doesn't show that they're right.", "quantities": [{"quantity": "the energy of the equation, per molecule, in eV", "methods_and_checks": ["Plane-wave PAW DFT in VASP 6.6.1, at 0 K with no vibrations. rev-vdW-DF2 relaxed the structures, and r²SCAN+rVV10, optB88-vdW and BEEF-vdW are single points on those. These calculations missed our marks against measured monolayers, as their changes of work function are off by 69 to 87%, mostly too negative, and their energies are unchecked. A second, harder search of 55 random layers found a packing over 0.1 eV lower for 3 of them, by up to 0.3 eV (16%). It moved their changes of work function, which depend strongly on the packing, by about 0.14 eV (12%) on average, and by up to 1.6 eV."], "members": [{"member": "R–COOH → RCOO* + ½ H₂", "note": "A carboxylate has bent over, and binds through its carbon too, with two single C–O bonds. Its dipole is unlike the upright form's. A run with spin in rev-vdW-DF2, on the relaxations' k-points, kept 3.7 μB a cell, which the values leave out.", "rev-vdW-DF2": -5.63, "r²SCAN+rVV10": -6.31, "optB88-vdW": -6.19, "BEEF-vdW": -5.21}, {"member": "R–NH₂ → RNH₂*", "note": "A run with spin in rev-vdW-DF2, on the relaxations' k-points, kept 4.2 μB a cell, which the values leave out.", "rev-vdW-DF2": -1.81, "r²SCAN+rVV10": -2.1, "optB88-vdW": -2.25, "BEEF-vdW": -1.74}, {"member": "R–PO(OH)₂ → RPO₃H* + ½ H₂", "note": "A run with spin in rev-vdW-DF2, on the relaxations' k-points, kept 3.7 μB a cell, which the values leave out.", "rev-vdW-DF2": -4.82, "r²SCAN+rVV10": -5.45, "optB88-vdW": -5.36, "BEEF-vdW": -4.49}, {"member": "R–SH → RS* + ½ H₂", "note": "A run with spin in rev-vdW-DF2, on the relaxations' k-points, kept 3.7 μB a cell, which the values leave out.", "rev-vdW-DF2": -3.64, "r²SCAN+rVV10": -4.06, "optB88-vdW": -4.05, "BEEF-vdW": -3.48}], "agreement": {"margin": 0.1, "all methods": {"on_each_member's_sign": {"agree": 4, "disagree": 0}, "on_each_pair's_order": {"agree": 6, "disagree": 0}}, "r²SCAN+rVV10 against rev-vdW-DF2": {"on_each_member's_sign": {"agree": 4, "disagree": 0}, "on_each_pair's_order": {"agree": 6, "disagree": 0}, "mean_difference": -0.505, "mean_absolute_difference_as_percent_of_the_mean_size": 12.7, "mean_absolute_difference_in_changes_between_members_as_percent_of_their_mean_size": 10.9}, "optB88-vdW against rev-vdW-DF2": {"on_each_member's_sign": {"agree": 4, "disagree": 0}, "on_each_pair's_order": {"agree": 6, "disagree": 0}, "mean_difference": -0.488, "mean_absolute_difference_as_percent_of_the_mean_size": 12.3, "mean_absolute_difference_in_changes_between_members_as_percent_of_their_mean_size": 4.4}, "BEEF-vdW against rev-vdW-DF2": {"on_each_member's_sign": {"agree": 4, "disagree": 0}, "on_each_pair's_order": {"agree": 6, "disagree": 0}, "mean_difference": 0.245, "mean_absolute_difference_as_percent_of_the_mean_size": 6.2, "mean_absolute_difference_in_changes_between_members_as_percent_of_their_mean_size": 9.7}}}, {"quantity": "the change of work function, in eV", "methods_and_checks": ["Plane-wave PAW DFT in VASP 6.6.1, at 0 K with no vibrations. rev-vdW-DF2 relaxed the structures, and r²SCAN+rVV10, optB88-vdW and BEEF-vdW are single points on those. These calculations missed our marks against measured monolayers, as their changes of work function are off by 69 to 87%, mostly too negative, and their energies are unchecked. A second, harder search of 55 random layers found a packing over 0.1 eV lower for 3 of them, by up to 0.3 eV (16%). It moved their changes of work function, which depend strongly on the packing, by about 0.14 eV (12%) on average, and by up to 1.6 eV."], "members": [{"member": "R–COOH → RCOO* + ½ H₂", "note": "A carboxylate has bent over, and binds through its carbon too, with two single C–O bonds. Its dipole is unlike the upright form's. A run with spin in rev-vdW-DF2, on the relaxations' k-points, kept 3.7 μB a cell, which the values leave out.", "rev-vdW-DF2": -0.92, "r²SCAN+rVV10": -1.15, "optB88-vdW": -0.9, "BEEF-vdW": -0.83}, {"member": "R–NH₂ → RNH₂*", "note": "A run with spin in rev-vdW-DF2, on the relaxations' k-points, kept 4.2 μB a cell, which the values leave out.", "rev-vdW-DF2": -1.04, "r²SCAN+rVV10": -1.2, "optB88-vdW": -1.05, "BEEF-vdW": -0.96}, {"member": "R–PO(OH)₂ → RPO₃H* + ½ H₂", "note": "A run with spin in rev-vdW-DF2, on the relaxations' k-points, kept 3.7 μB a cell, which the values leave out.", "rev-vdW-DF2": -0.82, "r²SCAN+rVV10": -1.01, "optB88-vdW": -0.81, "BEEF-vdW": -0.73}, {"member": "R–SH → RS* + ½ H₂", "note": "A run with spin in rev-vdW-DF2, on the relaxations' k-points, kept 3.7 μB a cell, which the values leave out.", "rev-vdW-DF2": -0.78, "r²SCAN+rVV10": -0.97, "optB88-vdW": -0.77, "BEEF-vdW": -0.68}], "agreement": {"margin": 0.3, "all methods": {"on_each_member's_sign": {"agree": 4, "disagree": 0}, "on_each_pair's_order": {"agree": 0, "disagree": 0, "too_close_to_tell": 6}}, "r²SCAN+rVV10 against rev-vdW-DF2": {"on_each_member's_sign": {"agree": 4, "disagree": 0}, "on_each_pair's_order": {"agree": 0, "disagree": 0, "too_close_to_tell": 6}, "mean_difference": -0.192, "mean_absolute_difference_as_percent_of_the_mean_size": 21.6, "mean_absolute_difference_in_changes_between_members_as_percent_of_their_mean_size": null}, "optB88-vdW against rev-vdW-DF2": {"on_each_member's_sign": {"agree": 4, "disagree": 0}, "on_each_pair's_order": {"agree": 0, "disagree": 0, "too_close_to_tell": 6}, "mean_difference": 0.0075, "mean_absolute_difference_as_percent_of_the_mean_size": 1.4, "mean_absolute_difference_in_changes_between_members_as_percent_of_their_mean_size": null}, "BEEF-vdW against rev-vdW-DF2": {"on_each_member's_sign": {"agree": 4, "disagree": 0}, "on_each_pair's_order": {"agree": 0, "disagree": 0, "too_close_to_tell": 6}, "mean_difference": 0.09, "mean_absolute_difference_as_percent_of_the_mean_size": 10.1, "mean_absolute_difference_in_changes_between_members_as_percent_of_their_mean_size": null}}}]}